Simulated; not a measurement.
{"formula": "Ta2AgAl3", "space_group": "P6_3/mmc", "property": "orbital make-up of the electronic states", "method": {"name": "r²SCAN, with Löwdin's projections of the states", "program": "our DFT code", "known_error": "In our tests on 61 crystals, our DFT code and VASP agreed within 0.05 eV on a centre and 1 point on a share nine times in ten, but another choice of orbitals often changes a share by 10 to 60% of itself, and typically moves a centre by 0.1 eV, or by 0.3 for an early metal's d and 0.7 for a metal's p."}, "notes": ["Our DFT code projects the states on free atoms' orbitals, made orthogonal by Löwdin's method, and our own script averages over energy, so counts and shares are approximate.", "A shell's centre is the mean energy of the middle 80% of its filled states, over all its element's atoms, and its marks are the means around their 10% and 90% points. Its count includes its share of the bonds, so a formally empty shell has one too.", "Energies are from the Fermi level, and states are counted down to −12 eV, or −17 for Ta 5d and Al 3p. A shell may have gaps between its marks, so its centre is a mean and needn't be a level. Weight in a distant band can pull a mark far out, and the centre too.", "Densities of states are of both spins, and are converged to about 5%, except beside narrow peaks and in dips. Those at the Fermi level are averaged over about 0.1 eV, so beside a steep edge they take in its tail.", "The rest of the states lies in shells that aren't named, such as most elements' outer s, or in no orbital, as between the atoms. Most metals' empty p shells aren't projected on, so their neighbours' counts and shares take in part of that weight.", "These states are calculated without spin–orbit coupling, which would split Ta 5d."], "values": {"filled_shells": {"Ta 5d": {"electrons_per_atom": 4.2, "centre_eV": -1.98, "lower_mark_eV": -5.4, "upper_mark_eV": -0.6}, "Ag 4d": {"electrons_per_atom": 9.6, "centre_eV": -6.54, "lower_mark_eV": -7.5, "upper_mark_eV": -4.9}, "Al 3p": {"electrons_per_atom": 2.4, "centre_eV": -4.08, "lower_mark_eV": -8.2, "upper_mark_eV": -1.3}}, "states_at_the_fermi_level_per_eV_per_atom": 0.19, "mean_states_per_eV_per_atom_in_ranges_from_the_fermi_level": {"−1.5 to 0 eV": 0.58, "−0.3 to 0 eV": 0.26, "0 to 0.3 eV": 0.16, "0 to 1.5 eV": 0.34}, "shares_at_the_fermi_level_percent": {"Ta 5d": 72, "Al 3p": 17, "Ag 4d": 3, "the rest": 8}, "states_at_the_fermi_level_per_eV_per_atom_of_its_element": {"Ta 5d": 0.4, "Ag 4d": 0.032, "Al 3p": 0.065}}, "structure": {"cell": {"a": 5.19, "c": 8.119}, "sites": [["Ta", "4f", "1/3", "2/3", 0.0704], ["Ag", "2a", 0, 0, 0], ["Al", "6h", 0.8272, 0.6544, 0.25]], "relaxed_in": "r²SCAN", "starting_structure": "a guess, made by putting other elements into a known structure and scaling its cell"}, "ground_state": {"method": "r²SCAN", "program": "our DFT code", "energy_above_hull_meV_per_atom": 13, "magnetic_order": "none"}, "notes_on_the_results": {"notes": ["Within 1.5 eV of the Fermi level the density of states, per eV and atom and averaged over about 0.1 eV, is highest (1.02) at −1.05 eV. It stays above half of that from −2.68 to −0.78 eV, which reaches beyond those 1.5 eV. Within 1.5 eV of the Fermi level it is lowest (0.14) at +0.15 eV."]}, "run_times": {"this_property": ["Our DFT code, r²SCAN single point with density of states (12 atoms, 320 k-points, 1,800-point k-mesh for the density of states): 12 s on 16 vCPUs (AMD EPYC)."]}}